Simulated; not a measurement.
{"material": "amorphous As₁₇Si₁₃S₄₉Te₂₁", "family": "chalcogenide glasses", "design": {"Ge": 0, "As": 17, "Sb": 0, "Si": 13, "Ga": 0, "chalcogens": {"S": 70, "Te": 30}}, "nominal_atomic_percent": {"As": 17, "Si": 13, "S": 49.0, "Te": 21.0}, "method": "One small cell of this glass, which a learned potential quenched from the melt. r²SCAN-D3 in the DFT code relaxed the atoms without spin, in a cell whose volume the potential had set, and HSE06 was run on the result. A gap lies between a cell's highest filled and lowest empty levels at Γ. The gap without tail states leaves about four orbitals per hundred atoms out of each band. The formation energy is from the elements' crystals, with no correction. The quench is many orders of magnitude faster than any real melt's, and the glass has no hydrogen or pores, so a deposited film may be denser or lighter. This composition may crystallise or unmix when it is really melted. In tests r²SCAN-D3 lowered the potential's resting cells by 20 to 75 meV/atom, so the potential's structures are approximate.", "check_against_measurements": "None of these values has been checked against measurements.", "atoms_in_the_cell": {"As": 14, "S": 40, "Si": 10, "Te": 17}, "shows_crystalline_order": false, "formation_energy_ev_per_atom": -0.207, "r2scan_gap_ev": 0.353, "r2scan_gap_without_tail_states_ev": 1.464, "hse06_gap_ev": 0.506, "hse06_gap_without_tail_states_ev": 1.898, "relaxation": {"converged": true, "steps": 21, "energy_change_ev": -1.901, "largest_force_left_ev_per_angstrom": 0.044}, "structure_from_the_learned_potential": {"cubic_cell_side_angstrom": 13.523, "positions_angstrom": {"As": [[10.953, 10.666, 5.778], [7.671, 12.412, 3.366], [5.217, 3.972, 13.157], [0.558, 12.18, 1.652], [0.49, 5.307, 12.369], [6.711, 7.612, 5.015], [7.958, 4.335, 11.493], [8.174, 3.668, 3.3], [10.214, 12.499, 9.646], [3.983, 1.906, 5.929], [12.718, 12.076, 9.675], [4.271, 5.028, 4.569], [6.199, 10.734, 11.671], [13.254, 2.226, 0.259]], "S": [[6.721, 5.539, 5.626], [4.618, 5.797, 2.434], [2.005, 4.646, 3.877], [8.105, 8.317, 8.492], [7.14, 5.027, 9.485], [6.766, 5.622, 12.926], [12.951, 1.434, 7.266], [0.938, 4.1, 0.713], [2.502, 6.38, 12.374], [5.381, 10.437, 8.03], [12.758, 11.994, 6.014], [6.872, 0.357, 9.155], [11.445, 3.227, 12.705], [10.649, 5.465, 1.777], [7.052, 13.266, 1.367], [6.706, 10.372, 2.886], [4.903, 2.887, 4.111], [12.84, 7.064, 13.261], [12.561, 4.61, 5.84], [8.972, 8.186, 4.989], [2.409, 12.427, 7.284], [12.471, 3.782, 9.438], [13.373, 0.512, 10.624], [10.018, 4.954, 3.676], [1.012, 7.318, 5.786], [6.337, 2.558, 11.852], [10.184, 1.244, 9.62], [1.846, 4.169, 7.391], [8.737, 2.674, 1.321], [9.987, 5.847, 7.532], [7.958, 10.328, 13.092], [2.813, 10.18, 9.996], [5.601, 0.281, 5.934], [5.729, 8.56, 11.129], [1.878, 0.478, 1.613], [5.01, 3.028, 7.651], [4.778, 11.004, 13.434], [12.117, 2.206, 2.253], [11.394, 8.988, 7.287], [8.302, 2.566, 6.875]], "Si": [[8.762, 6.388, 9.209], [1.078, 5.195, 5.67], [12.231, 1.679, 9.262], [10.726, 3.408, 1.171], [6.515, 1.529, 7.398], [3.752, 11.651, 8.738], [6.623, 11.223, 0.956], [9.583, 7.882, 6.996], [13.324, 3.517, 7.496], [4.534, 9.034, 9.427]], "Te": [[3.932, 6.829, 8.408], [10.515, 9.627, 1.587], [2.242, 10.801, 3.16], [3.405, 8.009, 5.911], [1.369, 11.11, 12.894], [4.574, 0.176, 10.0], [12.507, 8.734, 3.298], [9.285, 12.237, 7.166], [3.542, 13.242, 3.268], [12.41, 10.617, 11.86], [6.669, 7.015, 2.392], [3.672, 4.745, 11.087], [0.846, 7.804, 1.452], [9.988, 6.435, 11.361], [1.043, 10.513, 6.629], [10.273, 12.127, 2.789], [9.013, 1.578, 4.766]]}}, "structure_relaxed_by_dft": {"cubic_cell_side_angstrom": 13.523, "positions_angstrom": {"As": [[11.034, 10.739, 5.772], [7.881, 12.631, 3.319], [5.174, 4.043, 13.143], [0.503, 12.429, 1.364], [0.485, 5.466, 12.279], [6.889, 7.318, 5.281], [8.193, 4.327, 11.815], [7.949, 4.237, 3.619], [10.139, 12.405, 9.329], [4.067, 1.673, 5.548], [12.636, 11.9, 9.409], [4.18, 4.807, 4.425], [5.695, 10.711, 11.815], [0.153, 2.304, 0.501]], "S": [[7.361, 5.154, 5.644], [4.458, 6.143, 2.598], [1.965, 4.497, 3.861], [8.118, 8.341, 8.716], [7.449, 4.921, 9.726], [6.883, 5.542, 13.2], [12.359, 1.605, 6.945], [1.359, 4.254, 0.446], [2.37, 6.695, 12.0], [5.501, 10.409, 8.178], [12.84, 12.037, 6.142], [6.571, 0.42, 9.216], [11.756, 2.839, 12.949], [10.5, 5.161, 1.519], [6.535, 13.419, 1.648], [7.074, 10.496, 2.929], [4.929, 2.791, 3.703], [12.914, 7.208, 13.319], [12.505, 4.8, 5.744], [8.975, 8.301, 5.239], [2.586, 12.24, 6.97], [12.428, 3.697, 9.4], [0.027, 0.358, 10.013], [9.939, 5.364, 3.496], [1.109, 7.258, 5.97], [6.183, 2.604, 11.878], [10.201, 1.046, 9.869], [1.681, 3.958, 7.346], [9.284, 1.935, 1.796], [10.243, 6.07, 7.886], [7.673, 10.834, 12.943], [2.716, 10.068, 9.777], [5.737, 0.161, 5.818], [5.556, 8.493, 11.248], [2.34, 0.252, 1.611], [4.888, 2.923, 7.291], [4.563, 10.755, 0.286], [12.695, 2.443, 2.541], [11.365, 9.227, 7.462], [8.391, 2.273, 7.122]], "Si": [[8.891, 6.474, 9.521], [1.077, 5.14, 5.669], [12.094, 1.607, 9.072], [10.98, 3.062, 1.422], [6.459, 1.487, 7.351], [3.758, 11.56, 8.638], [6.439, 11.355, 1.097], [9.622, 7.992, 7.254], [13.099, 3.545, 7.369], [4.533, 8.939, 9.439]], "Te": [[4.174, 6.713, 8.33], [10.497, 9.78, 1.482], [1.47, 10.635, 3.194], [3.414, 8.032, 5.934], [1.072, 11.046, 12.729], [4.255, 0.202, 9.858], [12.315, 8.77, 3.297], [9.449, 12.561, 6.747], [3.505, 12.534, 3.325], [12.055, 10.839, 11.794], [6.667, 7.128, 2.635], [3.762, 4.994, 11.009], [0.766, 7.578, 1.725], [9.871, 6.639, 11.769], [1.127, 10.383, 6.498], [10.226, 12.545, 1.916], [8.988, 2.039, 4.688]]}}, "run_times": ["a learned potential's quench at 0.5 K/ps in LAMMPS, 4 melts to a run, 4 runs (400 atoms): 6,224 to 6,265 s each on 4 vCPUs (AMD EPYC).", "a learned potential's quench of 6 small cells in LAMMPS (82 atoms): 247 s on 4 vCPUs (AMD EPYC).", "r²SCAN-D3 relaxation, 6 runs (80 to 82 atoms): 128 to 577 s each on 16 vCPUs (AMD EPYC, Intel Xeon).", "r²SCAN-D3 single point, 6 runs (80 to 82 atoms): 17 to 34 s each on 16 vCPUs (Intel Xeon).", "HSE06 single point, 6 runs (80 to 82 atoms): 209 to 306 s each on 16 vCPUs (Intel Xeon)."]}